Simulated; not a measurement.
{"formula": "Ba3Sr2Ti5O15", "space_group": "C2/m", "property": "relaxed structure and ground state", "method": {"name": "PBE", "program": "VASP 6.6.1", "in_general": "The crystal is relaxed with density functional theory in VASP, a plane-wave PAW code, using PBE, a GGA functional, with spin. DFT starts from a learned potential's guess (PET-MAD or PET-OMat) where that lies near the starting structure, and from the starting structure too where the guess goes far. A few collinear magnetic orders are tried wherever a moment survives, and the relaxation keeps the starting symmetry unless such an order lowers it. All this is at 0 K, for perfectly ordered crystals, without zero-point energy, spin–orbit coupling, a Hubbard U or long-range dispersion forces. VASP gives the energies, forces and stresses, and our own optimiser moves the atoms and the cell, with the stress corrected for the finite cutoff.", "caveats": ["The real crystal has Ba and Sr at random. This is an ordered model of it, in a supercell of five formula units, which isn't cubic."]}, "structure": {"cell": {"a": 16.906, "b": 5.64, "c": 6.908, "beta": 105.8}, "sites": [["Ba", "2a", 0, 0, 0], ["Ba", "4i", 0.4002, 0, 0.6014], ["Sr", "4i", 0.1997, 0, 0.8008], ["Ti", "2c", 0, 0, 0.5], ["Ti", "4i", 0.2011, 0, 0.3], ["Ti", "4i", 0.3979, 0, 0.0994], ["O", "2b", 0, 0.5, 0], ["O", "4f", 0.25, 0.25, 0.5], ["O", "4i", 0.1005, 0, 0.3992], ["O", "4i", 0.2994, 0, 0.1991], ["O", "8j", 0.0522, 0.2476, 0.7001], ["O", "8j", 0.1531, 0.2505, 0.0972]], "relaxed_in": "PBE", "starting_structure": "a guess, made by putting Sr on some of the Ba sites of a supercell of BaTiO3", "before_relaxation": {"space_group": "C2/m", "cell": {"a": 16.793, "b": 5.598, "c": 6.856, "beta": 105.79}, "sites": [["Ba", "2a", 0, 0, 0], ["Ba", "4i", 0.4, 0, 0.6], ["Sr", "4i", 0.2, 0, 0.8], ["Ti", "2c", 0, 0, 0.5], ["Ti", "4i", 0.2, 0, 0.3], ["Ti", "4i", 0.4, 0, 0.1], ["O", "2b", 0, 0.5, 0], ["O", "4f", 0.25, 0.25, 0.5], ["O", "4i", 0.1, 0, 0.4], ["O", "4i", 0.3, 0, 0.2], ["O", "8j", 0.05, 0.25, 0.7], ["O", "8j", 0.15, 0.25, 0.1]]}}, "values": {"volume_Å3_per_atom": 12.68, "density_g_per_cm3": 5.59, "formation_energy_eV_per_atom": -3.11, "band_gap_eV": 1.79, "least_direct_gap_eV": 1.91, "magnetic_order": "none"}, "notes_on_the_results": {"notes": ["Relaxed Ba₃Sr₂Ti₅O₁₅: space group C2/m, 25 atoms in the primitive cell, 12.68 Å³ per atom, 5.59 g/cm³", "Neighbours: Ba1 and Ba2 have 12 O at 2.81 to 2.86 Å [BaO₁₂ cuboctahedron]. Sr has 12 O at 2.77 to 2.83 Å [SrO₁₂ cuboctahedron]. Ti1, Ti2 and Ti3 have 6 O at 1.97 to 2.02 Å [TiO₆ octahedron]. O1 has 2 Ti at 2.02 Å (180° apart) and 4 Ba (2 at 2.81 and 2 at 2.82 Å). O2 and O6 have 2 Ti at 1.98 to 2.00 Å (178 to 180° apart), 2 Ba at 2.82 to 2.86 Å and 2 Sr at 2.77 to 2.83 Å. O3 and O5 have 2 Ti at 1.99 to 2.01 Å (179 to 180° apart), 3 Ba at 2.82 to 2.85 Å and 1 Sr at 2.78 to 2.82 Å. O4 has 2 Ti at 1.97 Å (180° apart), 3 Sr (1 at 2.81 and 2 at 2.82 Å) and 1 Ba at 2.84 Å. The shortest Sr–Ti distance is 3.42 Å, Ba–Ti 3.44 Å, Ti–Ti 3.94 Å, Ba–Sr 3.98 Å, Ba–Ba 3.98 Å and Sr–Sr 3.98 Å.", "Formation energy: −3.110 eV per atom, from bcc Ba (space group Im-3m), fcc Sr (space group Fm-3m), hcp Ti (space group P6_3/mmc) and O₂ molecules.", "Magnetism: no moments survive from a start with parallel spins.", "Band gap (PBE): 1.79 eV, indirect, from the zone-boundary point k = (1, 0, −0.5) to Γ. The least direct gap is 1.91 eV, at a point near k = (0.1, 0.06, 0.11). Here k is in the reciprocal axes of the conventional cell."]}, "run_times": {"this_calculation": ["The learned potential PET-MAD, first guess at the structure, which DFT may not use (25 atoms): 16 s on 4 vCPUs (AMD EPYC).", "VASP, PBE single point, 2 runs (25 atoms): 89 s (16 k-points, spin-polarised, light settings) and 2.5 min (72 k-points) on 32 vCPUs.", "The learned potential PET-OMat, finite-difference Hessian to precondition DFT's relaxation (25 atoms): 10 s on 4 vCPUs (AMD EPYC).", "VASP, PBE relaxation (25 atoms, 16 k-points, 3 steps): 1.9 min on 32 vCPUs (AMD EPYC).", "VASP, PBE single point with band energies (25 atoms, 36 k-points, bands at 202 k-points): 12 min on 32 vCPUs (AMD EPYC).", "Together these used 9.6 vCPU-hours."]}}